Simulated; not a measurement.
{"series": "Pairs of Li on a site of Zn with a defect on a site of In in crystalline InGaZnO4 with Ga and Zn ordered, at the charge 0", "what_changes": "the partner", "about": "These values are gathered from the members' own records, and the series may have further members that aren't given here. A pair of members is compared in the methods that have both. The methods disagree on it if two put it in opposite orders, each by more than any stated margin, and it's otherwise too close to tell if one is within that margin. Signs are counted likewise. A percentage is null where the mean size is within the margin. Agreement between methods doesn't show that they're right.", "quantities": [{"quantity": "the relaxation volume, in Å³", "methods_and_checks": ["Plane-wave PAW DFT, from supercells' stresses, with each method on its own lattice. Against measurements, and as a share of their mean size, HSE06 missed the volumes of 12 dopants in Si, Ge, GaAs and diamond by 20% on average, the pressure shifts of 16 levels in Si, Ge, GaAs and InP by 19%, and the traceless dipoles of 6 defects in Si and diamond by 26%, with every clear sign right. Most of those levels' shifts are largely the band's own. No other host was checked, and so no oxide or nitride."], "members": [{"member": "Hf on a site of In", "HSE06": -4.0, "DD-r²SCAN": -3.7, "r²SCAN": -4.2, "HSEsol": -3.8}, {"member": "Sn on a site of In", "HSE06": -4.1, "DD-r²SCAN": -4.2, "r²SCAN": -4.0, "HSEsol": -4.0}, {"member": "W on a site of In", "HSE06": -5.0, "DD-r²SCAN": -4.8, "r²SCAN": -4.9}], "agreement": {"margin": 0.7, "all methods": {"on_each_member's_sign": {"agree": 3, "disagree": 0}, "on_each_pair's_order": {"agree": 0, "disagree": 0, "too_close_to_tell": 3}}, "DD-r²SCAN against HSE06": {"on_each_member's_sign": {"agree": 3, "disagree": 0}, "on_each_pair's_order": {"agree": 1, "disagree": 0, "too_close_to_tell": 2}, "mean_difference": 0.133, "mean_absolute_difference_as_percent_of_the_mean_size": 4.6, "mean_absolute_difference_in_changes_between_members_as_percent_of_their_mean_size": null}, "r²SCAN against HSE06": {"on_each_member's_sign": {"agree": 3, "disagree": 0}, "on_each_pair's_order": {"agree": 1, "disagree": 0, "too_close_to_tell": 2}, "mean_difference": 0.0, "mean_absolute_difference_as_percent_of_the_mean_size": 3.1, "mean_absolute_difference_in_changes_between_members_as_percent_of_their_mean_size": null}, "HSEsol against HSE06": {"on_each_member's_sign": {"agree": 2, "disagree": 0}, "on_each_pair's_order": {"agree": 0, "disagree": 0, "too_close_to_tell": 1}, "mean_difference": 0.15, "mean_absolute_difference_as_percent_of_the_mean_size": 3.7, "mean_absolute_difference_in_changes_between_members_as_percent_of_their_mean_size": null}}}]}